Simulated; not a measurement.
{"formula": "Li3Tl3PdO8", "space_group": "R-3m", "property": "effective masses", "method": {"name": "r²SCAN without spin–orbit coupling or phonons, as the bare bands' conductivity masses, averaged over each edge's carriers at 300 K", "program": "The DFT code and BoltzTraP2 26.3.1", "known_error": "In our tests against HSE06 with spin–orbit coupling, r²SCAN's mean masses were 8% off for the electrons of 12 semiconductors and 13% off for the holes of nine, which were mostly too light."}, "notes": ["A carrier's mass is the harmonic mean over directions.", "The distance to the next band is the least at one k-point, among the states within 0.1 eV of the edge.", "Spin–orbit coupling on its heavy atoms can change the masses markedly.", "The remaining notes are on the crystal's structure and ground state.", "In our tests on compounds of Rh, Ir, Pd, Pt or Au with oxygen or a halogen, the gap in r²SCAN was typically 30 to 50% narrower than HSE06's, which may itself be too wide."], "values": {"electron_mass_mₑ": 0.46, "electron_masses_by_direction_mₑ": {"in the ab plane": 0.47, "along c": 0.45}, "electron_density_of_states_mass_mₑ": 0.45, "effective_density_of_conduction_states_at_300_K_per_cm3": 7.7e+18, "conduction_bottom_at": "Γ", "distance_to_the_next_conduction_band_eV": 1.35, "hole_mass_mₑ": 2.4, "hole_masses_by_direction_mₑ": {"in the ab plane": 2.6, "along c": 2.2}, "hole_density_of_states_mass_mₑ": 3.4, "effective_density_of_valence_states_at_300_K_per_cm3": 1.6e+20, "valence_top_at": "Γ", "distance_to_the_next_valence_band_eV": 0.0}, "structure": {"cell": {"a": 6.542, "c": 14.771}, "sites": [["Li", "9d", 0.5, 0, 0.5], ["Tl", "9e", 0.5, 0, 0], ["Pd", "3a", 0, 0, 0], ["O", "6c", 0, 0, 0.2496], ["O", "18h", 0.1459, 0.8541, 0.0769]], "relaxed_in": "r²SCAN", "starting_structure": "a guess, made by putting other elements into a known structure and scaling its cell"}, "ground_state": {"method": "r²SCAN", "program": "dft", "energy_above_hull_meV_per_atom": 50, "magnetic_order": "none"}, "run_times": {"this_property": ["r²SCAN single point with band energies, 2 runs (15 atoms, 4×4×4 k-mesh): 17 s (bands at 44 k-points) and 24 s (bands at 64 k-points) on 4 vCPUs (Intel Xeon).", "r²SCAN single point with band energies, 3 runs (15 atoms, 4×4×4 k-mesh): from 9 s to 12 s (both of those: bands at 320 k-points) on 16 vCPUs (Intel Xeon), summing to 31 s.", "BoltzTraP2, band interpolation and Boltzmann transport (15 atoms, 7 bands, 263 irreducible k-points): 9 s on 4 vCPUs (AMD EPYC).", "Together these used 12 vCPU-minutes."]}}